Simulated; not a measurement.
{"series": "The structure and bands of amorphous oxides with Sn:Zn = 1:2 and no In", "what_changes": "the added cation, which is a seventh of all, with the O that keeps every cation fully oxidised, and the cells' size and rate of cooling where the members' names differ in them. Size alone can do as much as a cation, since In-rich cells of 60 metal atoms quenched 2 to 3% denser than those of 72. Films of In, Ga and Zn alone, but for In₂O₃ in its smaller cells, were quenched by another version of the learned potential", "about": "These values are gathered from the members' own records, and the series may have further members that aren't given here. A pair of members is compared in the methods that have both. The methods disagree on it if two put it in opposite orders, each by more than any stated margin, and it's otherwise too close to tell if one is within that margin. Signs are counted likewise. A percentage is null where the mean size is within the margin. Agreement between methods doesn't show that they're right.", "quantities": [{"quantity": "gap, in eV", "methods_and_checks": ["Plane-wave PAW calculations in the DFT code, on periodic amorphous cells of 52 to 72 metal atoms, which a learned potential quenched and r²SCAN relaxed. The other methods are single points there, and the nuclei are at rest. DD-PBE0 has 1/ε∞ of exact exchange, and HISS is a double range-separated hybrid. DD-RSH-CAM has Thomas and Fermi's range here, counting any filled outer d shells, which isn't fitted to ε(q) as the published method's is. Each value is from six cells, which the methods share, so they can agree on a difference that is only the cells' scatter. Cells that began to crystallise, or that formed an O–O or metal–metal bond, were dropped, and r²SCAN aged the rest by keeping the lower forms that passing defects set off. Real films are sputtered or grown, and not quenched. The gap is from the highest filled level to the lowest empty one. The former is a localised tail state, so it isn't a Tauc gap. Before any ageing, eight cells of InGaZnO₄ that were three times as large had mean gaps at Γ 11 ± 4% narrower in r²SCAN and 7 ± 2% in HSE06 than eight of 168 atoms (with standard errors). So the gap isn't converged in size, probably since a larger cell holds a deeper tail state. Measured amorphous oxides with Sn, Si or Mg were compared with the nearest of our films, or with a mean of two. Films with W, Al, Hf or any other added cation weren't checked, nor were any masses, edges or permittivities. Four densities, of In–Si and In–Sn oxides, were 7.2% off in r²SCAN (root mean square), and their changes by 60% of the measured ones, which misses our bars of 5 and 50%. In–Si's three were 5 to 9% too high and In–Sn's 4% too low, but they were measured in different ways. With no bar set, ours were 16 and 21% denser than an ALD Sn–Zn oxide and SnO₂ from solution. The peaks of nine In–O, Sn–O and Zn–O bond lengths were 0.8% off (root mean square), within our bar of 2%. Against six measured gaps of oxides with Sn or Mg, HSE06's were 17 to 45% too narrow (31% on average), which misses our bar of 15%, r²SCAN's 63% and TASK's 36%, while DD-RSH-CAM's were on average 18% too wide. HISS's and DD-PBE0's were 12 and 15% off, either way (root mean squares). No method gave the changes from film to film better than guessing none, though the papers' ways of reading a gap differ by about as much as their films do. A measured gap is an extrapolated onset, which leaves out the tail states that set these."], "members": [{"member": "Sn:Zn = 1:2, in cells of 154 atoms, cooled at 30 K/ps", "note": "r²SCAN's standard error over 6 cells is 0.05. The two DD hybrids take 1/ε∞ = 0.269. Its cells' Bragg strength, a measure of order that is about 1 in a crystal, and lower in a glass's larger cells, is 0.21.", "r²SCAN": 1.25, "TASK": 2.13, "HSE06": 2.37, "HISS": 3.3, "DD-PBE0": 3.26, "DD-RSH-CAM": 4.09}, {"member": "Al:Sn:Zn = 1:2:4, in cells of 165 atoms, cooled at 30 K/ps", "note": "r²SCAN's standard error over 6 cells is 0.03. The two DD hybrids take 1/ε∞ = 0.287. Its cells' Bragg strength, a measure of order that is about 1 in a crystal, and lower in a glass's larger cells, is 0.18.", "r²SCAN": 1.53, "TASK": 2.45, "HSE06": 2.68, "HISS": 3.6, "DD-PBE0": 3.75, "DD-RSH-CAM": 4.56}, {"member": "Ga:Sn:Zn = 1:2:4, in cells of 165 atoms, cooled at 30 K/ps", "note": "r²SCAN's standard error over 6 cells is 0.04. The two DD hybrids take 1/ε∞ = 0.275. Its cells' Bragg strength, a measure of order that is about 1 in a crystal, and lower in a glass's larger cells, is 0.19.", "r²SCAN": 1.3, "TASK": 2.18, "HSE06": 2.44, "HISS": 3.35, "DD-PBE0": 3.38, "DD-RSH-CAM": 4.21}], "agreement": {"margin": 0.1, "all methods": {"on_each_member's_sign": {"agree": 3, "disagree": 0}, "on_each_pair's_order": {"agree": 2, "disagree": 0, "too_close_to_tell": 1}}, "TASK against r²SCAN": {"on_each_member's_sign": {"agree": 3, "disagree": 0}, "on_each_pair's_order": {"agree": 2, "disagree": 0, "too_close_to_tell": 1}, "mean_difference": 0.893, "mean_absolute_difference_as_percent_of_the_mean_size": 65.7, "mean_absolute_difference_in_changes_between_members_as_percent_of_their_mean_size": 14.3}, "HSE06 against r²SCAN": {"on_each_member's_sign": {"agree": 3, "disagree": 0}, "on_each_pair's_order": {"agree": 2, "disagree": 0, "too_close_to_tell": 1}, "mean_difference": 1.14, "mean_absolute_difference_as_percent_of_the_mean_size": 83.6, "mean_absolute_difference_in_changes_between_members_as_percent_of_their_mean_size": 10.7}, "HISS against r²SCAN": {"on_each_member's_sign": {"agree": 3, "disagree": 0}, "on_each_pair's_order": {"agree": 2, "disagree": 0, "too_close_to_tell": 1}, "mean_difference": 2.06, "mean_absolute_difference_as_percent_of_the_mean_size": 151.2, "mean_absolute_difference_in_changes_between_members_as_percent_of_their_mean_size": 7.1}, "DD-PBE0 against r²SCAN": {"on_each_member's_sign": {"agree": 3, "disagree": 0}, "on_each_pair's_order": {"agree": 2, "disagree": 0, "too_close_to_tell": 1}, "mean_difference": 2.1, "mean_absolute_difference_as_percent_of_the_mean_size": 154.7, "mean_absolute_difference_in_changes_between_members_as_percent_of_their_mean_size": 75.0}, "DD-RSH-CAM against r²SCAN": {"on_each_member's_sign": {"agree": 3, "disagree": 0}, "on_each_pair's_order": {"agree": 2, "disagree": 0, "too_close_to_tell": 1}, "mean_difference": 2.93, "mean_absolute_difference_as_percent_of_the_mean_size": 215.2, "mean_absolute_difference_in_changes_between_members_as_percent_of_their_mean_size": 67.9}}}, {"quantity": "valence edge against a reference at the O atoms, in eV", "methods_and_checks": ["Plane-wave PAW calculations in the DFT code, on periodic amorphous cells of 52 to 72 metal atoms, which a learned potential quenched and r²SCAN relaxed. The other methods are single points there, and the nuclei are at rest. DD-PBE0 has 1/ε∞ of exact exchange, and HISS is a double range-separated hybrid. DD-RSH-CAM has Thomas and Fermi's range here, counting any filled outer d shells, which isn't fitted to ε(q) as the published method's is. Each value is from six cells, which the methods share, so they can agree on a difference that is only the cells' scatter. Cells that began to crystallise, or that formed an O–O or metal–metal bond, were dropped, and r²SCAN aged the rest by keeping the lower forms that passing defects set off. Real films are sputtered or grown, and not quenched. An edge's zero is the electrostatic potential within 0.5 Å of the O nuclei, less the free atom's, as a mean. It depends on the PAW datasets, so only changes between films in one method mean anything. Those aren't band offsets, since the zero moves with O's neighbours, as a core level does. Before any ageing, eight cells of InGaZnO₄ that were three times as large had mean gaps at Γ 11 ± 4% narrower in r²SCAN and 7 ± 2% in HSE06 than eight of 168 atoms (with standard errors). So the gap isn't converged in size, probably since a larger cell holds a deeper tail state."], "members": [{"member": "Sn:Zn = 1:2, in cells of 154 atoms, cooled at 30 K/ps", "note": "r²SCAN's standard error over 6 cells is 0.03. The two DD hybrids take 1/ε∞ = 0.269.", "r²SCAN": -10.05, "TASK": -10.53, "HSE06": -10.89, "HISS": -11.91, "DD-PBE0": -11.44, "DD-RSH-CAM": -12.28}, {"member": "Al:Sn:Zn = 1:2:4, in cells of 165 atoms, cooled at 30 K/ps", "note": "r²SCAN's standard error over 6 cells is 0.03. The two DD hybrids take 1/ε∞ = 0.287.", "r²SCAN": -10.09, "TASK": -10.58, "HSE06": -10.93, "HISS": -11.95, "DD-PBE0": -11.62, "DD-RSH-CAM": -12.44}, {"member": "Ga:Sn:Zn = 1:2:4, in cells of 165 atoms, cooled at 30 K/ps", "note": "r²SCAN's standard error over 6 cells is 0.04. The two DD hybrids take 1/ε∞ = 0.275.", "r²SCAN": -9.98, "TASK": -10.45, "HSE06": -10.82, "HISS": -11.83, "DD-PBE0": -11.42, "DD-RSH-CAM": -12.25}], "agreement": {"margin": 0.09, "all methods": {"on_each_member's_sign": {"agree": 3, "disagree": 0}, "on_each_pair's_order": {"agree": 1, "disagree": 0, "too_close_to_tell": 2}}, "TASK against r²SCAN": {"on_each_member's_sign": {"agree": 3, "disagree": 0}, "on_each_pair's_order": {"agree": 1, "disagree": 0, "too_close_to_tell": 2}, "mean_difference": -0.48, "mean_absolute_difference_as_percent_of_the_mean_size": 4.8, "mean_absolute_difference_in_changes_between_members_as_percent_of_their_mean_size": null}, "HSE06 against r²SCAN": {"on_each_member's_sign": {"agree": 3, "disagree": 0}, "on_each_pair's_order": {"agree": 1, "disagree": 0, "too_close_to_tell": 2}, "mean_difference": -0.84, "mean_absolute_difference_as_percent_of_the_mean_size": 8.4, "mean_absolute_difference_in_changes_between_members_as_percent_of_their_mean_size": null}, "HISS against r²SCAN": {"on_each_member's_sign": {"agree": 3, "disagree": 0}, "on_each_pair's_order": {"agree": 1, "disagree": 0, "too_close_to_tell": 2}, "mean_difference": -1.86, "mean_absolute_difference_as_percent_of_the_mean_size": 18.5, "mean_absolute_difference_in_changes_between_members_as_percent_of_their_mean_size": null}, "DD-PBE0 against r²SCAN": {"on_each_member's_sign": {"agree": 3, "disagree": 0}, "on_each_pair's_order": {"agree": 1, "disagree": 0, "too_close_to_tell": 2}, "mean_difference": -1.45, "mean_absolute_difference_as_percent_of_the_mean_size": 14.5, "mean_absolute_difference_in_changes_between_members_as_percent_of_their_mean_size": null}, "DD-RSH-CAM against r²SCAN": {"on_each_member's_sign": {"agree": 3, "disagree": 0}, "on_each_pair's_order": {"agree": 1, "disagree": 0, "too_close_to_tell": 2}, "mean_difference": -2.28, "mean_absolute_difference_as_percent_of_the_mean_size": 22.7, "mean_absolute_difference_in_changes_between_members_as_percent_of_their_mean_size": null}}}, {"quantity": "conduction edge against a reference at the O atoms, in eV", "methods_and_checks": ["Plane-wave PAW calculations in the DFT code, on periodic amorphous cells of 52 to 72 metal atoms, which a learned potential quenched and r²SCAN relaxed. The other methods are single points there, and the nuclei are at rest. DD-PBE0 has 1/ε∞ of exact exchange, and HISS is a double range-separated hybrid. DD-RSH-CAM has Thomas and Fermi's range here, counting any filled outer d shells, which isn't fitted to ε(q) as the published method's is. Each value is from six cells, which the methods share, so they can agree on a difference that is only the cells' scatter. Cells that began to crystallise, or that formed an O–O or metal–metal bond, were dropped, and r²SCAN aged the rest by keeping the lower forms that passing defects set off. Real films are sputtered or grown, and not quenched. An edge's zero is the electrostatic potential within 0.5 Å of the O nuclei, less the free atom's, as a mean. It depends on the PAW datasets, so only changes between films in one method mean anything. Those aren't band offsets, since the zero moves with O's neighbours, as a core level does."], "members": [{"member": "Sn:Zn = 1:2, in cells of 154 atoms, cooled at 30 K/ps", "note": "r²SCAN's standard error over 6 cells is 0.02. The two DD hybrids take 1/ε∞ = 0.269.", "r²SCAN": -8.8, "TASK": -8.4, "HSE06": -8.52, "HISS": -8.61, "DD-PBE0": -8.19, "DD-RSH-CAM": -8.19}, {"member": "Al:Sn:Zn = 1:2:4, in cells of 165 atoms, cooled at 30 K/ps", "note": "r²SCAN's standard error over 6 cells is 0.01. The two DD hybrids take 1/ε∞ = 0.287.", "r²SCAN": -8.55, "TASK": -8.12, "HSE06": -8.25, "HISS": -8.35, "DD-PBE0": -7.87, "DD-RSH-CAM": -7.88}, {"member": "Ga:Sn:Zn = 1:2:4, in cells of 165 atoms, cooled at 30 K/ps", "note": "r²SCAN's standard error over 6 cells is 0.01. The two DD hybrids take 1/ε∞ = 0.275.", "r²SCAN": -8.68, "TASK": -8.26, "HSE06": -8.39, "HISS": -8.48, "DD-PBE0": -8.04, "DD-RSH-CAM": -8.04}], "agreement": {"margin": 0.03, "all methods": {"on_each_member's_sign": {"agree": 3, "disagree": 0}, "on_each_pair's_order": {"agree": 3, "disagree": 0}}, "TASK against r²SCAN": {"on_each_member's_sign": {"agree": 3, "disagree": 0}, "on_each_pair's_order": {"agree": 3, "disagree": 0}, "mean_difference": 0.417, "mean_absolute_difference_as_percent_of_the_mean_size": 4.8, "mean_absolute_difference_in_changes_between_members_as_percent_of_their_mean_size": 12.0}, "HSE06 against r²SCAN": {"on_each_member's_sign": {"agree": 3, "disagree": 0}, "on_each_pair's_order": {"agree": 3, "disagree": 0}, "mean_difference": 0.29, "mean_absolute_difference_as_percent_of_the_mean_size": 3.3, "mean_absolute_difference_in_changes_between_members_as_percent_of_their_mean_size": 8.0}, "HISS against r²SCAN": {"on_each_member's_sign": {"agree": 3, "disagree": 0}, "on_each_pair's_order": {"agree": 3, "disagree": 0}, "mean_difference": 0.197, "mean_absolute_difference_as_percent_of_the_mean_size": 2.3, "mean_absolute_difference_in_changes_between_members_as_percent_of_their_mean_size": 4.0}, "DD-PBE0 against r²SCAN": {"on_each_member's_sign": {"agree": 3, "disagree": 0}, "on_each_pair's_order": {"agree": 3, "disagree": 0}, "mean_difference": 0.643, "mean_absolute_difference_as_percent_of_the_mean_size": 7.4, "mean_absolute_difference_in_changes_between_members_as_percent_of_their_mean_size": 28.0}, "DD-RSH-CAM against r²SCAN": {"on_each_member's_sign": {"agree": 3, "disagree": 0}, "on_each_pair's_order": {"agree": 3, "disagree": 0}, "mean_difference": 0.64, "mean_absolute_difference_as_percent_of_the_mean_size": 7.4, "mean_absolute_difference_in_changes_between_members_as_percent_of_their_mean_size": 24.0}}}, {"quantity": "electron's effective mass, in m₀", "methods_and_checks": ["Plane-wave PAW calculations in the DFT code, on periodic amorphous cells of 52 to 72 metal atoms, which a learned potential quenched and r²SCAN relaxed. The other methods are single points there, and the nuclei are at rest. Each value is from six cells, which the methods share, so they can agree on a difference that is only the cells' scatter. Cells that began to crystallise, or that formed an O–O or metal–metal bond, were dropped, and r²SCAN aged the rest by keeping the lower forms that passing defects set off. Real films are sputtered or grown, and not quenched. The mass is the mean of three at the conduction band's minimum, with no carriers."], "members": [{"member": "Sn:Zn = 1:2, in cells of 154 atoms, cooled at 30 K/ps", "note": "r²SCAN's standard error over 6 cells is 0.003.", "r²SCAN": 0.227, "TASK": 0.283, "HSE06": 0.255}, {"member": "Al:Sn:Zn = 1:2:4, in cells of 165 atoms, cooled at 30 K/ps", "note": "r²SCAN's standard error over 6 cells is 0.002.", "r²SCAN": 0.271, "TASK": 0.332, "HSE06": 0.291}, {"member": "Ga:Sn:Zn = 1:2:4, in cells of 165 atoms, cooled at 30 K/ps", "note": "r²SCAN's standard error over 6 cells is 0.002.", "r²SCAN": 0.243, "TASK": 0.303, "HSE06": 0.269}], "agreement": {"margin": 0.004, "all methods": {"on_each_member's_sign": {"agree": 3, "disagree": 0}, "on_each_pair's_order": {"agree": 3, "disagree": 0}}, "TASK against r²SCAN": {"on_each_member's_sign": {"agree": 3, "disagree": 0}, "on_each_pair's_order": {"agree": 3, "disagree": 0}, "mean_difference": 0.059, "mean_absolute_difference_as_percent_of_the_mean_size": 23.9, "mean_absolute_difference_in_changes_between_members_as_percent_of_their_mean_size": 11.4}, "HSE06 against r²SCAN": {"on_each_member's_sign": {"agree": 3, "disagree": 0}, "on_each_pair's_order": {"agree": 3, "disagree": 0}, "mean_difference": 0.0247, "mean_absolute_difference_as_percent_of_the_mean_size": 10.0, "mean_absolute_difference_in_changes_between_members_as_percent_of_their_mean_size": 18.2}}}, {"quantity": "optical permittivity ε∞", "methods_and_checks": ["Plane-wave PAW calculations in the DFT code, on periodic amorphous cells of 52 to 72 metal atoms, which a learned potential quenched and r²SCAN relaxed. The other methods are single points there, and the nuclei are at rest. Each value is from six cells, which the methods share, so they can agree on a difference that is only the cells' scatter. Cells that began to crystallise, or that formed an O–O or metal–metal bond, were dropped, and r²SCAN aged the rest by keeping the lower forms that passing defects set off. Real films are sputtered or grown, and not quenched. DD-PBE0's share of exact exchange is here 1.11 over r²SCAN's ε∞ of the cell. Its field is here at one k-point, in place of a 2×2×2 mesh, which lowered its ε∞ by 1% in a cell of InGaZnO₄."], "members": [{"member": "Sn:Zn = 1:2, in cells of 154 atoms, cooled at 30 K/ps", "note": "r²SCAN's standard error over 6 cells is 0.03.", "r²SCAN": 4.22, "DD-PBE0": 3.72}, {"member": "Al:Sn:Zn = 1:2:4, in cells of 165 atoms, cooled at 30 K/ps", "note": "r²SCAN's standard error over 6 cells is 0.01.", "r²SCAN": 3.89, "DD-PBE0": 3.48}, {"member": "Ga:Sn:Zn = 1:2:4, in cells of 165 atoms, cooled at 30 K/ps", "note": "r²SCAN's standard error over 6 cells is 0.02.", "r²SCAN": 4.08, "DD-PBE0": 3.63}], "agreement": {"margin": 0.05, "DD-PBE0 against r²SCAN": {"on_each_member's_sign": {"agree": 3, "disagree": 0}, "on_each_pair's_order": {"agree": 3, "disagree": 0}, "mean_difference": -0.453, "mean_absolute_difference_as_percent_of_the_mean_size": 11.2, "mean_absolute_difference_in_changes_between_members_as_percent_of_their_mean_size": 27.3}}}, {"quantity": "ions' part of the static permittivity", "methods_and_checks": ["Plane-wave PAW calculations in the DFT code, on periodic amorphous cells of 52 to 72 metal atoms, which a learned potential quenched and r²SCAN relaxed. The other methods are single points there, and the nuclei are at rest. Each value is from six cells, which the methods share, so they can agree on a difference that is only the cells' scatter. Cells that began to crystallise, or that formed an O–O or metal–metal bond, were dropped, and r²SCAN aged the rest by keeping the lower forms that passing defects set off. Real films are sputtered or grown, and not quenched. The ions' part is harmonic and at fixed strain, and one soft mode can raise it greatly, so a film's is its cells' median."], "members": [{"member": "Sn:Zn = 1:2, in cells of 154 atoms, cooled at 30 K/ps", "note": "r²SCAN's standard error over 6 cells is 0.8.", "r²SCAN": 10.8}, {"member": "Al:Sn:Zn = 1:2:4, in cells of 165 atoms, cooled at 30 K/ps", "note": "r²SCAN's standard error over 6 cells is 0.5.", "r²SCAN": 8.9}, {"member": "Ga:Sn:Zn = 1:2:4, in cells of 165 atoms, cooled at 30 K/ps", "note": "r²SCAN's standard error over 6 cells is 0.2.", "r²SCAN": 9.5}]}, {"quantity": "density, in g/cm³", "methods_and_checks": ["Plane-wave PAW calculations in the DFT code, on periodic amorphous cells of 52 to 72 metal atoms, which a learned potential quenched and r²SCAN relaxed. The other methods are single points there, and the nuclei are at rest. Each value is from six cells, which the methods share, so they can agree on a difference that is only the cells' scatter. Cells that began to crystallise, or that formed an O–O or metal–metal bond, were dropped, and r²SCAN aged the rest by keeping the lower forms that passing defects set off. Real films are sputtered or grown, and not quenched. Measured amorphous oxides with Sn, Si or Mg were compared with the nearest of our films, or with a mean of two. Films with W, Al, Hf or any other added cation weren't checked, nor were any masses, edges or permittivities. Four densities, of In–Si and In–Sn oxides, were 7.2% off in r²SCAN (root mean square), and their changes by 60% of the measured ones, which misses our bars of 5 and 50%. In–Si's three were 5 to 9% too high and In–Sn's 4% too low, but they were measured in different ways. With no bar set, ours were 16 and 21% denser than an ALD Sn–Zn oxide and SnO₂ from solution."], "members": [{"member": "Sn:Zn = 1:2, in cells of 154 atoms, cooled at 30 K/ps", "note": "r²SCAN's standard error over 6 cells is 0.06. Its cells' Bragg strength, a measure of order that is about 1 in a crystal, and lower in a glass's larger cells, is 0.21.", "r²SCAN": 5.98}, {"member": "Al:Sn:Zn = 1:2:4, in cells of 165 atoms, cooled at 30 K/ps", "note": "r²SCAN's standard error over 6 cells is 0.02. Its cells' Bragg strength, a measure of order that is about 1 in a crystal, and lower in a glass's larger cells, is 0.18.", "r²SCAN": 5.56}, {"member": "Ga:Sn:Zn = 1:2:4, in cells of 165 atoms, cooled at 30 K/ps", "note": "r²SCAN's standard error over 6 cells is 0.03. Its cells' Bragg strength, a measure of order that is about 1 in a crystal, and lower in a glass's larger cells, is 0.19.", "r²SCAN": 5.86}]}, {"quantity": "mean Sn–O bond, in Å", "methods_and_checks": ["Plane-wave PAW calculations in the DFT code, on periodic amorphous cells of 52 to 72 metal atoms, which a learned potential quenched and r²SCAN relaxed. The other methods are single points there, and the nuclei are at rest. Each value is from six cells, which the methods share, so they can agree on a difference that is only the cells' scatter. Cells that began to crystallise, or that formed an O–O or metal–metal bond, were dropped, and r²SCAN aged the rest by keeping the lower forms that passing defects set off. Real films are sputtered or grown, and not quenched. A metal atom is bonded to each O within 2.65 Å for In, 2.4 Å for Ga, 2.35 Å for Al, 2.7 Å for Sc, 2.95 Å for Y, 3.2 Å for La, 2.15 Å for Si, 2.35 Å for Ge, 2.6 Å for Sn, 2.55 Å for Ti, 2.8 Å for Zr, 2.75 Å for Hf, 2.55 Å for Sb, 2.65 Å for Nb, 2.6 Å for Ta, 2.55 Å for W, 2.65 Å for Mg and 2.5 Å for Zn."], "members": [{"member": "Sn:Zn = 1:2, in cells of 154 atoms, cooled at 30 K/ps", "note": "r²SCAN's standard error over 6 cells is 0.004.", "r²SCAN": 2.078}, {"member": "Al:Sn:Zn = 1:2:4, in cells of 165 atoms, cooled at 30 K/ps", "note": "r²SCAN's standard error over 6 cells is 0.003.", "r²SCAN": 2.075}, {"member": "Ga:Sn:Zn = 1:2:4, in cells of 165 atoms, cooled at 30 K/ps", "note": "r²SCAN's standard error over 6 cells is 0.004.", "r²SCAN": 2.077}]}, {"quantity": "mean Zn–O bond, in Å", "methods_and_checks": ["Plane-wave PAW calculations in the DFT code, on periodic amorphous cells of 52 to 72 metal atoms, which a learned potential quenched and r²SCAN relaxed. The other methods are single points there, and the nuclei are at rest. Each value is from six cells, which the methods share, so they can agree on a difference that is only the cells' scatter. Cells that began to crystallise, or that formed an O–O or metal–metal bond, were dropped, and r²SCAN aged the rest by keeping the lower forms that passing defects set off. Real films are sputtered or grown, and not quenched. A metal atom is bonded to each O within 2.65 Å for In, 2.4 Å for Ga, 2.35 Å for Al, 2.7 Å for Sc, 2.95 Å for Y, 3.2 Å for La, 2.15 Å for Si, 2.35 Å for Ge, 2.6 Å for Sn, 2.55 Å for Ti, 2.8 Å for Zr, 2.75 Å for Hf, 2.55 Å for Sb, 2.65 Å for Nb, 2.6 Å for Ta, 2.55 Å for W, 2.65 Å for Mg and 2.5 Å for Zn."], "members": [{"member": "Sn:Zn = 1:2, in cells of 154 atoms, cooled at 30 K/ps", "note": "r²SCAN's standard error over 6 cells is 0.007.", "r²SCAN": 2.019}, {"member": "Al:Sn:Zn = 1:2:4, in cells of 165 atoms, cooled at 30 K/ps", "note": "r²SCAN's standard error over 6 cells is 0.005.", "r²SCAN": 2.026}, {"member": "Ga:Sn:Zn = 1:2:4, in cells of 165 atoms, cooled at 30 K/ps", "note": "r²SCAN's standard error over 6 cells is 0.003.", "r²SCAN": 2.022}]}, {"quantity": "mean number of bonds of Sn", "methods_and_checks": ["Plane-wave PAW calculations in the DFT code, on periodic amorphous cells of 52 to 72 metal atoms, which a learned potential quenched and r²SCAN relaxed. The other methods are single points there, and the nuclei are at rest. Each value is from six cells, which the methods share, so they can agree on a difference that is only the cells' scatter. Cells that began to crystallise, or that formed an O–O or metal–metal bond, were dropped, and r²SCAN aged the rest by keeping the lower forms that passing defects set off. Real films are sputtered or grown, and not quenched. A metal atom is bonded to each O within 2.65 Å for In, 2.4 Å for Ga, 2.35 Å for Al, 2.7 Å for Sc, 2.95 Å for Y, 3.2 Å for La, 2.15 Å for Si, 2.35 Å for Ge, 2.6 Å for Sn, 2.55 Å for Ti, 2.8 Å for Zr, 2.75 Å for Hf, 2.55 Å for Sb, 2.65 Å for Nb, 2.6 Å for Ta, 2.55 Å for W, 2.65 Å for Mg and 2.5 Å for Zn."], "members": [{"member": "Sn:Zn = 1:2, in cells of 154 atoms, cooled at 30 K/ps", "note": "r²SCAN's standard error over 6 cells is 0.08.", "r²SCAN": 5.72}, {"member": "Al:Sn:Zn = 1:2:4, in cells of 165 atoms, cooled at 30 K/ps", "note": "r²SCAN's standard error over 6 cells is 0.07.", "r²SCAN": 5.72}, {"member": "Ga:Sn:Zn = 1:2:4, in cells of 165 atoms, cooled at 30 K/ps", "note": "r²SCAN's standard error over 6 cells is 0.04.", "r²SCAN": 5.69}]}, {"quantity": "mean number of bonds of Zn", "methods_and_checks": ["Plane-wave PAW calculations in the DFT code, on periodic amorphous cells of 52 to 72 metal atoms, which a learned potential quenched and r²SCAN relaxed. The other methods are single points there, and the nuclei are at rest. Each value is from six cells, which the methods share, so they can agree on a difference that is only the cells' scatter. Cells that began to crystallise, or that formed an O–O or metal–metal bond, were dropped, and r²SCAN aged the rest by keeping the lower forms that passing defects set off. Real films are sputtered or grown, and not quenched. A metal atom is bonded to each O within 2.65 Å for In, 2.4 Å for Ga, 2.35 Å for Al, 2.7 Å for Sc, 2.95 Å for Y, 3.2 Å for La, 2.15 Å for Si, 2.35 Å for Ge, 2.6 Å for Sn, 2.55 Å for Ti, 2.8 Å for Zr, 2.75 Å for Hf, 2.55 Å for Sb, 2.65 Å for Nb, 2.6 Å for Ta, 2.55 Å for W, 2.65 Å for Mg and 2.5 Å for Zn."], "members": [{"member": "Sn:Zn = 1:2, in cells of 154 atoms, cooled at 30 K/ps", "note": "r²SCAN's standard error over 6 cells is 0.05.", "r²SCAN": 4.24}, {"member": "Al:Sn:Zn = 1:2:4, in cells of 165 atoms, cooled at 30 K/ps", "note": "r²SCAN's standard error over 6 cells is 0.03.", "r²SCAN": 4.33}, {"member": "Ga:Sn:Zn = 1:2:4, in cells of 165 atoms, cooled at 30 K/ps", "note": "r²SCAN's standard error over 6 cells is 0.02.", "r²SCAN": 4.27}]}, {"quantity": "mean number of bonds of O", "methods_and_checks": ["Plane-wave PAW calculations in the DFT code, on periodic amorphous cells of 52 to 72 metal atoms, which a learned potential quenched and r²SCAN relaxed. The other methods are single points there, and the nuclei are at rest. Each value is from six cells, which the methods share, so they can agree on a difference that is only the cells' scatter. Cells that began to crystallise, or that formed an O–O or metal–metal bond, were dropped, and r²SCAN aged the rest by keeping the lower forms that passing defects set off. Real films are sputtered or grown, and not quenched. A metal atom is bonded to each O within 2.65 Å for In, 2.4 Å for Ga, 2.35 Å for Al, 2.7 Å for Sc, 2.95 Å for Y, 3.2 Å for La, 2.15 Å for Si, 2.35 Å for Ge, 2.6 Å for Sn, 2.55 Å for Ti, 2.8 Å for Zr, 2.75 Å for Hf, 2.55 Å for Sb, 2.65 Å for Nb, 2.6 Å for Ta, 2.55 Å for W, 2.65 Å for Mg and 2.5 Å for Zn."], "members": [{"member": "Sn:Zn = 1:2, in cells of 154 atoms, cooled at 30 K/ps", "note": "r²SCAN's standard error over 6 cells is 0.05.", "r²SCAN": 3.55}, {"member": "Al:Sn:Zn = 1:2:4, in cells of 165 atoms, cooled at 30 K/ps", "note": "r²SCAN's standard error over 6 cells is 0.02.", "r²SCAN": 3.49}, {"member": "Ga:Sn:Zn = 1:2:4, in cells of 165 atoms, cooled at 30 K/ps", "note": "r²SCAN's standard error over 6 cells is 0.01.", "r²SCAN": 3.46}]}]}